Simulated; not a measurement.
{"series": "Core-level shifts of the host's atoms around a guest on a site of Ga next to S on a site of O in β-Ga₂O₃", "what_changes": "the guest and the charge, and with them at times the shape or the kind of site", "about": "These values are gathered from the members' own records, and the series may have further members that aren't given here. A pair of members is compared in the methods that have both. The methods disagree on it if two put it in opposite orders, each by more than any stated margin, and it's otherwise too close to tell if one is within that margin. Signs are counted likewise. A percentage is null where the mean size is within the margin. Agreement between methods doesn't show that they're right.", "quantities": [{"quantity": "the O 1s shift of any O that is bonded to H, or else of the defect's own O, or else of the one whose bonds it changes most, or if our count of bonds finds none, of the one within 5.5 Å that has the largest initial-state shift, against its own site in the perfect crystal (or, if it's on none, the mean of the sites), in eV", "methods_and_checks": ["Each is a ΔSCF shift in VASP, with a whole core hole, on r²SCAN's structure in a cell of 170 sites, and is positive for a higher binding energy. A small v is a vacancy. This method missed its lab check: r²SCAN's shifts of hosts' atoms were a mean 56% off those measured for the same bonds at surfaces, at interfaces and in films, mostly too large at charged defects and too small at neutral ones, and its shifts of guests were 89% off. That of Si–H in silicon had the wrong sign, and no metal's line was checked."], "members": [{"member": "Be_Ga–S_O(+1)", "note": "The O is on or near a site of its own, 1.7 Å from the nearest part of the defect, and has 1 S at 1.71 Å and 2 Ga at 1.93 to 2.12 Å. The site of Ga that holds Be is of kind 1 of 2, which has 4 O at 1.84 to 1.87 Å in the perfect crystal. The site of O that holds S is of kind 3 of 3, which has 3 Ga at 1.84 to 1.94 Å in the perfect crystal.", "r²SCAN": 2.04, "HSE06": 2.09, "PBEsol": 1.88}, {"member": "Be_Ga–S_O(+3)", "note": "The O is on or near a site of its own, 1.6 Å from the nearest part of the defect, and has 1 S at 1.59 Å and 1 Ga at 1.92 Å. The empty site of O is of kind 1 of 3, which has 4 Ga at 1.87 to 2.07 Å in the perfect crystal. The site of Ga that holds Be is of kind 2 of 2, which has 6 O at 1.94 to 2.07 Å in the perfect crystal.", "r²SCAN": 2.94, "HSE06": 2.98, "PBEsol": 2.76}, {"member": "Li_Ga–S_O(+2)", "note": "The O is on or near a site of its own, 1.6 Å from the nearest part of the defect, and has 1 S at 1.60 Å and 1 Ga at 1.92 Å. The empty site of Ga is of kind 2 of 2, which has 6 O at 1.94 to 2.07 Å in the perfect crystal. The empty site of O is of kind 1 of 3, which has 4 Ga at 1.87 to 2.07 Å in the perfect crystal.", "r²SCAN": 2.57, "HSE06": 2.6, "PBEsol": 2.4}, {"member": "Li_Ga–S_O(0)", "note": "The O is on or near a site of its own, 1.3 Å from the nearest part of the defect, and has 1 S at 1.73 Å, 1 Li at 1.88 Å and 1 Ga at 1.91 Å. The empty site of Ga is of kind 1 of 2, which has 4 O at 1.84 to 1.87 Å in the perfect crystal. The site of O that holds S is of kind 3 of 3, which has 3 Ga at 1.84 to 1.94 Å in the perfect crystal. Another O's initial-state shift in r²SCAN is the other way, -1.48 eV against this one's +0.92.", "r²SCAN": 0.6, "HSE06": 0.61, "PBEsol": 0.51}, {"member": "Mg_Ga–S_O(+1)", "note": "The O is on or near a site of its own, 1.7 Å from the nearest part of the defect, and has 1 S at 1.70 Å and 2 Ga at 1.96 to 2.18 Å. The site of Ga that holds Mg is of kind 2 of 2, which has 6 O at 1.94 to 2.07 Å in the perfect crystal. The site of O that holds S is of kind 3 of 3, which has 3 Ga at 1.84 to 1.94 Å in the perfect crystal.", "r²SCAN": 2.25, "HSE06": 2.32, "PBEsol": 2.07}, {"member": "Mg_Ga–S_O(+3)", "note": "The O is on or near a site of its own, 1.6 Å from the nearest part of the defect, and has 1 S at 1.61 Å, 1 Ga at 1.94 Å and 1 Mg at 2.20 Å. The empty site of O is of kind 3 of 3, which has 3 Ga at 1.84 to 1.94 Å in the perfect crystal. The site of Ga that holds Mg is of kind 2 of 2, which has 6 O at 1.94 to 2.07 Å in the perfect crystal.", "r²SCAN": 3.09, "HSE06": 3.15, "PBEsol": 2.89}], "agreement": {"margin": 0.1, "all methods": {"on_each_member's_sign": {"agree": 6, "disagree": 0}, "on_each_pair's_order": {"agree": 15, "disagree": 0}}, "HSE06 against r²SCAN": {"on_each_member's_sign": {"agree": 6, "disagree": 0}, "on_each_pair's_order": {"agree": 15, "disagree": 0}, "mean_difference": 0.0433, "mean_absolute_difference_as_percent_of_the_mean_size": 1.9, "mean_absolute_difference_in_changes_between_members_as_percent_of_their_mean_size": 2.6}, "PBEsol against r²SCAN": {"on_each_member's_sign": {"agree": 6, "disagree": 0}, "on_each_pair's_order": {"agree": 15, "disagree": 0}, "mean_difference": -0.163, "mean_absolute_difference_as_percent_of_the_mean_size": 7.3, "mean_absolute_difference_in_changes_between_members_as_percent_of_their_mean_size": 4.0}}}, {"quantity": "the Ga 2p shift of the defect's own Ga, or else of the one whose bonds it changes most, or if our count of bonds finds none, of the one within 5.5 Å that has the largest initial-state shift, against its own site in the perfect crystal (or, if it's on none, the mean of the sites), in eV", "methods_and_checks": ["Each is a ΔSCF shift in VASP, with a whole core hole, on r²SCAN's structure in a cell of 170 sites, and is positive for a higher binding energy. A small v is a vacancy. This method missed its lab check: r²SCAN's shifts of hosts' atoms were a mean 56% off those measured for the same bonds at surfaces, at interfaces and in films, mostly too large at charged defects and too small at neutral ones, and its shifts of guests were 89% off. That of Si–H in silicon had the wrong sign, and no metal's line was checked."], "members": [{"member": "Be_Ga–S_O(-1)", "note": "The Ga is on or near a site of its own, 2.3 Å from the nearest part of the defect, and has 5 O at 1.94 to 2.11 Å and 1 S at 2.26 Å. The site of Ga that holds Be is of kind 1 of 2, which has 4 O at 1.84 to 1.87 Å in the perfect crystal. The site of O that holds S is of kind 3 of 3, which has 3 Ga at 1.84 to 1.94 Å in the perfect crystal.", "r²SCAN": -0.46, "HSE06": -0.48, "PBEsol": -0.45}, {"member": "Li_Ga–S_O(-2)", "note": "The Ga is on or near a site of its own, 2.2 Å from the nearest part of the defect, and has 5 O at 1.95 to 2.13 Å and 1 S at 2.24 Å. The site of O that holds S is of kind 3 of 3, which has 3 Ga at 1.84 to 1.94 Å in the perfect crystal. The site of Ga that holds Li is of kind 1 of 2, which has 4 O at 1.84 to 1.87 Å in the perfect crystal.", "r²SCAN": -0.76, "HSE06": -0.78, "PBEsol": -0.74}], "agreement": {"margin": 0.1, "all methods": {"on_each_member's_sign": {"agree": 2, "disagree": 0}, "on_each_pair's_order": {"agree": 1, "disagree": 0}}, "HSE06 against r²SCAN": {"on_each_member's_sign": {"agree": 2, "disagree": 0}, "on_each_pair's_order": {"agree": 1, "disagree": 0}, "mean_difference": -0.02, "mean_absolute_difference_as_percent_of_the_mean_size": 3.3, "mean_absolute_difference_in_changes_between_members_as_percent_of_their_mean_size": 0.0}, "PBEsol against r²SCAN": {"on_each_member's_sign": {"agree": 2, "disagree": 0}, "on_each_pair's_order": {"agree": 1, "disagree": 0}, "mean_difference": 0.015, "mean_absolute_difference_as_percent_of_the_mean_size": 2.5, "mean_absolute_difference_in_changes_between_members_as_percent_of_their_mean_size": 3.3}}}]}